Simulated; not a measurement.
{"property": "local vibrational modes of a defect", "host": "cubic BN", "formula": "BN", "defect": "C on a site of B paired with Si on a site of B", "symbol": "C_B–Si_B", "charge": "0", "space_group_of_the_host": "F-43m", "series": ["Local modes of C on a site of B paired with another defect, in cubic BN", "Local modes of C_B–Si_B in cubic BN, by charge", "Local modes of C_B–Si_B(0) across hosts"], "method": "Every value is calculated by DFT, and not measured, in the plane-wave PAW program VASP 6.6.1, and is in the meta-GGA r²SCAN unless it's under another method's name. The cell has 96 sites, on the lattice of r²SCAN in our DFT code, with one mean-value k-point, a cutoff of 500 eV and the PAW files B_GW, C_GW_new, N_GW_new and Si. Each run began with a rough one in PBEsol. The form and spin that it starts from were the lowest at this charge in HSE06, in a search of many sites, shapes and spins in our DFT code, on an earlier build, in which this charge is stable for some Fermi levels. That leaves out states whose carrier spreads into the host's bands. Such a search misses a lower form in about 4% of cases. r²SCAN relaxed that start, and moved each light atom (C#1 and Si#2) by ±0.02 Å along three axes. The other force constants began as the perfect supercell's in r²SCAN, with guessed springs for new bonds. Those that a local mode needs were then calculated, by further moves along it, until at least 95% of it lay along calculated moves. That analysis is by our own code. To compare methods, the screened hybrid HSE06 and the GGAs PBEsol and RPBE were each set to relax the defect in that cell, and to move one light atom there along its stiffest axis. All keep that one lattice. Each method's own would change its values. There is no dispersion term, spin–orbit coupling, temperature or zero-point expansion of the lattice.", "lab_check": "For modes of heavier atoms, r²SCAN passed a check against 45 measured lines in semiconductors, with none in an oxide. It found no mode for one. Its harmonic values of the rest were 2.0% off on average and 9% at worst, and its changes between defects in one host were 8% off, with the right sign in 269 of the 270 that were over 3%. HSE06 was about 2% off, and PBEsol and RPBE 3 to 4% too low. Over both H and heavier atoms, 45 isotope shifts were 4.6% off. Most of the measured lines were read in abstracts, reviews and tables, and no mode in a gap of the host's bands was among them.", "known_error": "In 95 defects in oxides, nitrides and other crystals with wide gaps, a cell of about twice this size changed local modes by 0.5% on average and 2.6% at most, but for one that relaxed otherwise. A 2×2×2 k-mesh changed those of about 120 defects by 0.2% on average and 3% at most. Harder PAW files at 950 eV changed 115 defects' modes by 0.5% on average and 7% at most. Moving every atom changed three defects' by at most 0.2%. A mode near a band's edge can count as local in one cell and not in another, and one can be missed if it's weakly localised, above all in a gap, or if it lies mostly on a displaced neighbour. Under 1,000 cm⁻¹ HSE06's values, which come from its forces, are now and then rough. ", "definitions": "A local mode here lies outside the perfect crystal's phonon bands (over 1% above their top, or in a gap and 2.5% clear of them), and has at least 30% of its kinetic energy on the light atoms and their neighbours. The defect's other atoms may have modes of their own, which are given apart, and only where they were calculated and lie over 2% above the bands. The point group is that of the atoms within about 3 Å of the defect, to 0.05 Å. Modes that it makes degenerate are given as one, at their mean, since the cell's shape and its k-points can split them, and can lower the point group too. Wavenumbers are harmonic unless they're called anharmonic, and are for each element's commonest isotope. Whether a mode shows in infrared absorption or Raman scattering isn't calculated. A light atom's force constants and own wavenumbers are with every other atom held, along its three principal axes, and aren't lines of a spectrum. Its quartiles are those of the wavenumbers among which its kinetic energy along that axis is shared once all atoms move. Inside the host's bands these are rough, since they rest mostly on the perfect crystal's force constants, and are no sharp lines. A small v is a vacancy.", "structure_in_r²SCAN": {"shape": "One C lies 0.64 Å from a 4-fold site of B, with 3 N at 1.49 to 1.52 Å and 1 Si at 1.87 Å. One Si lies on a 4-fold site of B, with 4 N at 1.69 to 1.77 Å and 1 C at 1.87 Å. Those two atoms are 1.87 Å apart.", "point_group": "Cs", "atoms_Å": {"C#1": "0.000 0.000 0.000", "Si#2": "-0.235 -1.315 1.315", "N#3": "0.593 1.251 0.542", "N#4": "0.592 -0.542 -1.251", "N#5": "-1.392 -0.433 0.434", "N#6": "0.667 -2.444 0.436", "N#7": "0.667 -0.436 2.444", "N#8": "-1.245 -2.345 2.345"}, "largest_force_left_eV/Å": 0.009}, "electrons_in_r²SCAN": {"net_spin_μB": 0, "least_gap_within_one_spin_at_the_k_point_eV": 3.91, "energies_of_other_net_spins_above_it_unrelaxed_eV": {"2 μB": 4.12}}, "top_of_the_host's_phonon_bands_in_r²SCAN": "1312 cm⁻¹, from the force constants of a perfect cell of 216 sites. Those lack the long-range field of the longest longitudinal optical waves, which may lie higher, or in a gap. Without that field a gap among the optical bands can also close, and a mode in it then isn't listed.", "local_modes": "In r²SCAN none was found about C#1 and Si#2, whose motion is shared among the host's own modes, or only weakly localised.", "light_atoms_in_r²SCAN": [{"atom": "C#1", "neighbours_Å": {"N#3": 1.486, "N#4": 1.486, "N#5": 1.521, "Si#2": 1.874}, "principal_axes": [{"axis": "0.05 0.74 0.67", "force_constant_eV/Å²": 42.5, "own_wavenumber_cm⁻¹": 982, "quartiles_cm⁻¹": [710, 1060, 1160]}, {"axis": "0.66 0.48 -0.58", "force_constant_eV/Å²": 41.8, "own_wavenumber_cm⁻¹": 973, "quartiles_cm⁻¹": [760, 990, 1170]}, {"axis": "0.75 -0.47 0.46", "force_constant_eV/Å²": 27.7, "own_wavenumber_cm⁻¹": 792, "quartiles_cm⁻¹": [690, 820, 860]}]}, {"atom": "Si#2", "neighbours_Å": {"N#7": 1.692, "N#6": 1.692, "N#5": 1.7, "N#8": 1.772, "C#1": 1.874}, "principal_axes": [{"axis": "-0.69 0.52 -0.51", "force_constant_eV/Å²": 53.4, "own_wavenumber_cm⁻¹": 721, "quartiles_cm⁻¹": [400, 560, 890]}, {"axis": "-0.01 -0.70 -0.71", "force_constant_eV/Å²": 51.8, "own_wavenumber_cm⁻¹": 709, "quartiles_cm⁻¹": [410, 590, 880]}, {"axis": "0.72 0.49 -0.49", "force_constant_eV/Å²": 37.2, "own_wavenumber_cm⁻¹": 601, "quartiles_cm⁻¹": [380, 490, 640]}]}], "own_wavenumber_of_C#1_along_its_stiffest_axis": {"by_method_cm⁻¹": {"r²SCAN": 982, "HSE06": 1010, "PBEsol": 983, "RPBE": 979}, "methods'_range_as_%_of_their_mean": 3.2}, "bonds_by_method_Å": {"mean from C#1 to N#3, N#4 and N#5": {"r²SCAN": 1.498, "HSE06": 1.493, "PBEsol": 1.494, "RPBE": 1.498}, "mean from Si#2 to N#7, N#6 and N#5": {"r²SCAN": 1.694, "HSE06": 1.696, "PBEsol": 1.702, "RPBE": 1.7}}, "host_crystal": {"primitive_cell_Å": ["1.8049 -1.8049 0.0000", "-1.8049 0.0000 -1.8049", "1.8049 1.8049 0.0000"], "supercell_matrices": {"96 sites": [[2, -2, 0], [4, 3, 3], [-2, 1, 3]]}}, "run_times": ["r²SCAN relaxation, force constants and local modes, in VASP, in the small cell (96 atoms): 684 s on 16 vCPUs (AMD EPYC).", "HSE06 relaxation and displacements, in VASP, in the small cell (96 atoms): 530 s on 16 vCPUs (Intel Xeon).", "PBEsol relaxation and displacements, in VASP, in the small cell (96 atoms): 195 s on 16 vCPUs (AMD EPYC).", "RPBE relaxation and displacements, in VASP, in the small cell (96 atoms): 151 s on 16 vCPUs (AMD EPYC).", "r²SCAN single point at another spin, in VASP, in the small cell (96 atoms): 146 s on 16 vCPUs (Intel Xeon)."]}